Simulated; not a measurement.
{"formula": "Ni5SiS2", "space_group": "I4/mmm", "property": "Bader charges", "method": {"name": "r²SCAN+rVV10, with Bader's analysis of the density", "program": "our DFT code", "known_error": "In our tests on over 100 crystals, our DFT code's and VASP's mean charges of an element differed by 0.01 e in the median, and by about 0.3 e at most, in perchlorates, where our DFT code's match a calculation with all the electrons."}, "notes": ["Sites are numbered by element in the order of the structure's list, and are given only where an element's atoms differ by 0.05 e or more.", "A Bader charge is not an oxidation state: in a salt it's usually smaller, and in an alloy it also counts how the atoms share the space.", "Our own script averages the atoms' charges, and gives any maximum of the density on a bond between two like atoms of a non-metal or metalloid to those atoms.", "Electrons between the atoms, as in an electride, count as an atom's unless the density has a maximum there."], "caution": "The crystal's structure or ground state is in some doubt; see the notes after the results.", "values": {"mean_charges_e": {"Ni": 0.1, "Si": 0.47, "S": -0.49}, "charges_of_unlike_sites_e": {"Ni1": -0.13, "Ni2": 0.16}, "mean_basin_volumes_Å3": {"Ni": 10.5, "Si": 10.7, "S": 20.6}}, "structure": {"cell": {"a": 3.501, "c": 17.006}, "sites": [["Ni", "2a", 0, 0, 0], ["Ni", "8g", 0, 0.5, 0.1002], ["Si", "2b", 0, 0, 0.5], ["S", "4e", 0, 0, 0.1779]], "relaxed_in": "r²SCAN+rVV10", "starting_structure": "a guess, made by putting other elements into a known structure and scaling its cell"}, "ground_state": {"method": "r²SCAN+rVV10", "program": "our DFT code", "energy_above_hull_meV_per_atom": 7, "magnetic_order": "antiferromagnetic", "kind_of_order_is_decided_in_this_method": false}, "notes_on_the_results": {"notes": ["The remaining notes are on the crystal's structure and ground state.", "The magnetic order is undecided, since the lowest states are too close to rank with confidence. DFT often gives a metal weak moments that the real one lacks, so this one's may not be real."]}, "run_times": {"this_property": ["Our DFT code, r²SCAN+rVV10 single point with Bader charges (8 atoms, 800 k-points, spin-polarised): 42 s on 16 vCPUs (AMD EPYC)."]}}